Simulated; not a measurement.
{"formula": "CuPt2Te4", "space_group": "Cmmm", "property": "orbital make-up of the electronic states", "method": {"name": "r²SCAN+rVV10, with Löwdin's projections of the states", "program": "our DFT code", "known_error": "In our tests on 61 crystals, our DFT code and VASP agreed within 0.05 eV on a centre and 1 point on a share nine times in ten, but another choice of orbitals often changes a share by 10 to 60% of itself, and typically moves a centre by 0.1 eV, or by 0.3 for an early metal's d and 0.7 for a metal's p."}, "notes": ["Our DFT code projects the states on free atoms' orbitals, made orthogonal by Löwdin's method, and our own script averages over energy, so counts and shares are approximate.", "A shell's centre is the mean energy of the middle 80% of its filled states, over all its element's atoms, and its marks are the means around their 10% and 90% points. Its count includes its share of the bonds, so a formally empty shell has one too.", "Energies are from the Fermi level, and states are counted down to −12 eV, or −17 for Te 5s and Te 5p. A shell may have gaps between its marks, so its centre is a mean and needn't be a level. Weight in a distant band can pull a mark far out, and the centre too.", "Densities of states are of both spins, and are converged to about 5%, except beside narrow peaks and in dips. Those at the Fermi level are averaged over about 0.1 eV, so beside a steep edge they take in its tail.", "The rest of the states lies in shells that aren't named, such as most elements' outer s, or in no orbital, as between the atoms. Most metals' empty p shells aren't projected on, so their neighbours' counts and shares take in part of that weight.", "These states are calculated without spin–orbit coupling, which would split Pt 5d and Te 5p.", "The remaining notes are on the crystal's structure and ground state.", "r²SCAN+rVV10 puts Cu's and Ag's filled d levels too high, so such a compound's gap is typically 0.6 to 1.1 eV too narrow, and can close."], "values": {"filled_shells": {"Cu 3d": {"electrons_per_atom": 9.8, "centre_eV": -2.86, "lower_mark_eV": -3.9, "upper_mark_eV": -1.8}, "Pt 5d": {"electrons_per_atom": 8.8, "centre_eV": -4.13, "lower_mark_eV": -5.8, "upper_mark_eV": -2.3}, "Te 5s": {"electrons_per_atom": 1.8, "centre_eV": -12.04, "lower_mark_eV": -13.1, "upper_mark_eV": -7.3}, "Te 5p": {"electrons_per_atom": 4.2, "centre_eV": -3.78, "lower_mark_eV": -6.4, "upper_mark_eV": -0.9}}, "states_at_the_fermi_level_per_eV_per_atom": 0.28, "mean_states_per_eV_per_atom_in_ranges_from_the_fermi_level": {"−1.5 to 0 eV": 0.42, "−0.3 to 0 eV": 0.3, "0 to 0.3 eV": 0.27, "0 to 1.5 eV": 0.47}, "shares_at_the_fermi_level_percent": {"Te 5p": 67, "Pt 5d": 18, "Cu 3d": 7, "Te 5s": 3, "the rest": 5}, "states_at_the_fermi_level_per_eV_per_atom_of_its_element": {"Cu 3d": 0.15, "Pt 5d": 0.18, "Te 5s": 0.014, "Te 5p": 0.33}}, "structure": {"cell": {"a": 7.675, "b": 11.576, "c": 7.805}, "sites": [["Cu", "4i", 0, 0.354, 0], ["Pt", "4f", 0.25, 0.25, 0.5], ["Pt", "4k", 0, 0, 0.2497], ["Te", "4g", 0.2454, 0, 0], ["Te", "4h", 0.2395, 0, 0.5], ["Te", "8n", 0, 0.2308, 0.2695]], "relaxed_in": "r²SCAN+rVV10", "starting_structure": "a guess, made by putting other elements into another crystal's structure, and relaxing or resizing it with learned potentials"}, "ground_state": {"method": "r²SCAN+rVV10", "program": "our DFT code", "energy_above_hull_meV_per_atom": 56, "magnetic_order": "none"}, "notes_on_the_results": {"notes": ["Within 1.5 eV of the Fermi level the density of states, per eV and atom and averaged over about 0.1 eV, is highest (0.62) at +1.10 eV. Within 1.5 eV of the Fermi level it is lowest (0.22) at +0.10 eV."]}, "run_times": {"this_property": ["Our DFT code, r²SCAN+rVV10 single point with density of states (14 atoms, 180 k-points, 1,089-point k-mesh for the density of states): 68 s on 16 vCPUs (Intel Xeon)."]}}